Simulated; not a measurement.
{"film": "amorphous InGaZnO₄", "defect": "one H in an oxygen vacancy", "series": "Single H atoms in oxygen vacancies in amorphous InGaZnO₄, from site to site", "method": "Plane-wave PAW DFT in our DFT code, at the one k-point (¼, ¼, ¼) and at the film's own fixed lattice. r²SCAN found the structures, with the middle of a smooth cutoff at 330 eV in the searches and then at 540 eV. HSE06, DD-PBE0 and HISS are single points at those structures, at 510 eV. DD-PBE0 has 1/ε∞ = 0.276 of exact exchange, by the film's calculated ε∞, and HISS is a double range-separated hybrid. An even number of electrons was relaxed without spin, and then tested for a lower magnetic state in r²SCAN, but in the hybrids only at saddles with a narrow gap. \"HSE06, relaxed\" is no single point, but has each structure converged again in HSE06. At each charge DFT relaxed starting structures about the site, and for a full shell that stayed there a learned potential proposed more. The lowest form at the site was taken, which needn't be the lowest in the cell. Where hops were searched, it then settled, step by step, into any lower minimum that it reaches with its electrons kept, either over less than 0.2 eV or, if that minimum is no hop away, by a way no higher than its lowest hop. Values are for the settled form unless they say otherwise. Only forms with the H on metal were searched, and a hydroxyl beside trapped electrons may lie lower. Further electrons count as the defect's if a metal within 4.2 Å of the H has a good share of them, so their trap may be a new bond beside it. Some starts at −1 moved metals or an O by 1 to 3 Å to make room for one, and how fast such a form arises is unknown. The learned potential followed up only the first round of those starts, and only where that gave a new or lower form. A hop moves an O or H by over 1.5 Å to another site, or changes what an H is bonded to. It keeps any trapped electrons at every minimum and saddle on its way, and in r²SCAN has a barrier back of at least 0.15 eV. Its barrier is r²SCAN's highest saddle over the start, with no zero-point energy or correction for images. Where it has several, those within 0.1 eV of that one were tested too, and some lower ones, as where its prefactor is large. Its rate adds the waiting time over any of them that lengthens the wait by a quarter or more in some method. An untested one may still be the slowest. A rate is along that one way, and counts no time in any minimum but the start. A hop's end may fall further. A single hop may be undone, so these aren't the activation energies of diffusion. Climbing-image nudged elastic bands (NEBs) ran towards the likeliest neighbouring minima. A saddle was sought at each hump, and any that converged was relaxed down both sides, until saddles, or NEBs with no hump, joined the two ends, or a few rounds had run. The lowest hops found are given, with each sort of end in turn. Rates are from harmonic transition-state theory with quantum modes and no thermal expansion, times Skodje and Truhlar's tunnelling factor for a parabolic barrier. A prefactor is one saddle's rate divided by exp(−barrier/kT), so it includes the zero-point energy, which the barrier leaves out. Every method's rate has r²SCAN's prefactor, in which any other mode within 15 cm⁻¹ of zero counts as 15. The modes are the whole cell's, at the lower cutoff. Structures and charges are r²SCAN's. In, Ga and Zn count as bonded to O within 2.65, 2.35 and 2.5 Å, and to H within 2.45, 2.2 and 2.25. A bond to O is broken or made if it passes that by 0.15 Å on both sides. Coordinates are in Å from the O, the vacant site, the H or the middle of two H.", "film's_making": "The film is modelled by 8 cubic, periodic and stoichiometric cells of 168 atoms, with no surface and no hydrogen of their own. A learned potential cooled each from a melt, at 10 K/ps from 1,900 to 700 K, at no pressure. r²SCAN relaxed the cells to zero pressure, though a cube keeps a shear stress of about 1 GPa, and aged them: it put a vacancy (neutral, and +2) or a proton at each O, or a hydride beside each metal atom, relaxed, undid that and relaxed again, and kept any form that was over 0.04 eV lower with no O–O or metal–metal bond. A wider search can still find lower ones. A sputtered or ALD film isn't made so, and its structure may differ.", "known_errors": "At 34 sites r²SCAN's search was repeated with twice the effort and another seed. Of their 50 lowest barriers, 37 stayed within 0.05 eV. The rest moved by a median of 24%, and three several-fold, mostly as the defect began in another form. At the full cutoff and with opposite finite differences, 12 hops' r²SCAN prefactors moved by 0.08 of a decade (root mean square; 20%), but the harmonic approximation itself wasn't tested. Converged again in cells eight times as large, in r²SCAN at the lower cutoff, 61 barriers moved by 0.10 eV (root mean square; 12% of their mean), and most where the defect rearranges the film widely. Nine more had saddles whose filled level lay over r²SCAN's conduction edge or within 0.3 eV of it, and at least four of those ionised. Even with their electrons kept at the defect, the nine fell by 25% on average (17% in HSE06 at those structures), and two by over 75%. At the same structures, 31 r²SCAN barriers differed in VASP by 0.05 eV (root mean square; 6%). Against the RPA at the same structures, 36 barriers of defects with H were on average 12% lower in r²SCAN, and 7 to 8% in HSE06 and DD-PBE0, while HISS's scattered by 12%. For 24 of bare vacancies, the root mean square difference was 5% in HSE06 and DD-PBE0, 10% in r²SCAN and 14% in HISS.", "lab_check": "We found no measured barrier or rate that is known to be this defect's, so these values are unchecked. Models of films' anneals and transistors' drift that were built on like calculations have missed their tests against measurements.", "cell": {"atoms": "In24 Ga24 Zn24 O96", "side_Å": 12.85, "film's_density_g/cm³": 5.84}, "site": "cell 7, site 117 (InGaZn), an O that was chosen at random, apart from its cell's others", "charges": [{"charge": "+1", "start": {"vacant_O_site_in_the_perfect_film": {"its_metals_(and_how_many_O_each_has)": "Ga at 1.82 Å (4 O), Zn at 2.01 Å (4 O), In at 2.11 Å (5 O)", "Bader_charge_e": -1.3, "electron's_potential_energy_over_the_mean_at_O_eV": -0.24}, "hydrogen_is": "H on metal", "hydrogen": [{"nearest_O_Å": 2.611, "its_metals": "Ga at 1.58 Å (3 O), In at 2.43 Å (4 O)", "Bader_charge_e": -0.44}]}, "search": "36 relaxations at neighbouring places, 20 NEBs and 26 saddles", "hops": [{"hop": "from H on metal to a hydroxyl", "saddles_on_the_way": 1, "H_moves_Å": [2.07], "film's_change": {"furthest_move": "Zn by 1.26 Å", "move_over_0.5_Å": "1 Zn, 6 O and 2 In", "bonds_broken": "4 In–O and 1 Zn–O", "bonds_made": "2 In–O, 2 Ga–O and 1 Zn–O"}, "saddle": {"its_unstable_mode_moves_most": "H", "hydrogen": [{"nearest_O_Å": 1.322, "next_O_Å": 2.7, "between_those_O_Å": 3.6, "nearest_O's_metals": "Ga at 1.90 Å (4 O), Zn at 1.95 Å (4 O), Zn at 2.08 Å (4 O)", "its_metals": "Ga at 1.84 Å (3 O), Zn at 2.19 Å (4 O)", "Bader_charge_e": 0.11}], "atoms_within_3.5_Å_of_the_moving_H_xyz": "H 0.00 0.00 0.00; O 0.56 -0.76 -0.92; Ga -0.53 0.88 1.52; Zn 1.41 1.10 -1.26; Zn -1.16 -1.60 -1.31; O -0.24 -0.74 2.59; Ga 1.59 -2.32 -0.53; O -0.24 1.89 -2.29; Ga -0.88 -2.36 1.75; O 0.75 -2.93 0.97; O 0.63 2.05 2.37; O 2.63 1.83 0.03; O -2.15 -0.48 -2.53; In -1.51 2.84 -1.00; O -1.98 -2.76 0.09; O -2.16 1.52 2.30", "imaginary_wavenumber_cm⁻¹": 1247}, "end": {"hydrogen_is": "a hydroxyl", "hydrogen": [{"nearest_O_Å": 0.972, "next_O_Å": 2.37, "between_those_O_Å": 3.25, "nearest_O's_metals": "Zn at 2.02 Å (4 O), Ga at 2.07 Å (5 O), Zn at 2.13 Å (4 O)", "Bader_charge_e": 0.58}], "trapped_electrons": {"in_a_bond_whose_level_is_mixed_with_r²SCAN's_highest_valence_state,_or_lies_under_it": "In with 3 O (and gains 0.59 e), Ga with 3 O (and gains 0.60 e)", "closest_of_those_metals": "In–Ga at 2.59 Å, against 3.28 in the perfect film"}}, "end_over_the_start_eV": {"r²SCAN": 0.13, "HSE06": 0.08, "DD-PBE0": 0.12, "HISS": 0.35, "HSE06, relaxed": 0.1}, "barrier_eV": {"r²SCAN": 1.18, "HSE06": 1.25, "DD-PBE0": 1.3, "HISS": 1.51, "HSE06, relaxed": 1.27}, "barrier's_range_across_methods": {"eV": 0.33, "percent_of_their_mean": 25}, "zero-point_change_eV": -0.09, "rates": {"100 °C": {"prefactor_THz": 260.0, "log10_of_the_rate_per_second": {"r²SCAN": -1.5, "HSE06": -2.5, "DD-PBE0": -3.2, "HISS": -5.9, "HSE06, relaxed": -2.7}, "range_in_decades": 4.4, "H's_rate_over_D's": 4.0}, "250 °C": {"prefactor_THz": 78.0, "log10_of_the_rate_per_second": {"r²SCAN": 2.5, "HSE06": 1.8, "DD-PBE0": 1.4, "HISS": -0.6, "HSE06, relaxed": 1.7}, "range_in_decades": 3.2, "H's_rate_over_D's": 2.3}, "400 °C": {"prefactor_THz": 49.0, "log10_of_the_rate_per_second": {"r²SCAN": 4.9, "HSE06": 4.3, "DD-PBE0": 3.9, "HISS": 2.4, "HSE06, relaxed": 4.2}, "range_in_decades": 2.5, "H's_rate_over_D's": 1.9}}}, {"hop": "from H on metal to a hydroxyl", "saddles_on_the_way": 1, "H_moves_Å": [3.14], "film's_change": {"furthest_move": "O by 0.96 Å", "move_over_0.5_Å": "2 O and 1 In", "bonds_broken": "1 In–O and 1 Zn–O"}, "saddle": {"its_unstable_mode_moves_most": "H", "hydrogen": [{"nearest_O_Å": 1.496, "its_metals": "Ga at 1.72 Å (3 O), Zn at 2.15 Å (4 O), In at 2.30 Å (4 O)", "Bader_charge_e": -0.11}], "atoms_within_3.5_Å_of_the_moving_H_xyz": "H 0.00 0.00 0.00; O 1.42 0.38 -0.26; Ga -0.85 -0.58 1.38; Zn 1.05 -0.80 -1.70; In -1.61 1.17 -1.15; O 0.35 0.45 2.34; Ga 1.88 0.92 1.42; O -0.54 0.23 -2.65; O 0.52 -2.67 -1.65; O -0.46 -2.29 2.17; O -1.88 2.57 0.40; O -2.52 -0.08 2.10; O 0.39 3.18 -1.17", "imaginary_wavenumber_cm⁻¹": 1111}, "end": {"hydrogen_is": "a hydroxyl", "hydrogen": [{"nearest_O_Å": 0.996, "next_O_Å": 1.74, "between_those_O_Å": 2.73, "nearest_O's_metals": "Ga at 1.90 Å (4 O), Zn at 2.02 Å (4 O)", "Bader_charge_e": 0.61}], "trapped_electrons": {"of_the_highest_filled_level": "Ga with 3 O has 20% (and gains 0.65 e), In with 3 O has 15% (and gains 0.52 e)", "closest_of_those_metals": "Ga–In at 2.60 Å, against 3.28 in the perfect film"}}, "end_over_the_start_eV": {"r²SCAN": -0.36, "HSE06": -0.49, "DD-PBE0": -0.48, "HISS": -0.4, "HSE06, relaxed": -0.51}, "barrier_eV": {"r²SCAN": 1.32, "HSE06": 1.39, "DD-PBE0": 1.43, "HISS": 1.6, "HSE06, relaxed": 1.39}, "barrier's_range_across_methods": {"eV": 0.28, "percent_of_their_mean": 20}, "zero-point_change_eV": -0.07, "rates": {"100 °C": {"prefactor_THz": 250.0, "log10_of_the_rate_per_second": {"r²SCAN": -3.4, "HSE06": -4.4, "DD-PBE0": -4.9, "HISS": -7.2, "HSE06, relaxed": -4.4}, "range_in_decades": 3.8, "H's_rate_over_D's": 2.9}, "250 °C": {"prefactor_THz": 110.0, "log10_of_the_rate_per_second": {"r²SCAN": 1.4, "HSE06": 0.6, "DD-PBE0": 0.3, "HISS": -1.4, "HSE06, relaxed": 0.7}, "range_in_decades": 2.7, "H's_rate_over_D's": 2.0}, "400 °C": {"prefactor_THz": 79.0, "log10_of_the_rate_per_second": {"r²SCAN": 4.0, "HSE06": 3.5, "DD-PBE0": 3.2, "HISS": 1.9, "HSE06, relaxed": 3.5}, "range_in_decades": 2.1, "H's_rate_over_D's": 1.7}}}, {"hop": "H moves among the metals", "saddles_on_the_way": 3, "H_moves_Å": [3.63], "film's_change": {"furthest_move": "Ga by 1.74 Å", "move_over_0.5_Å": "1 Ga and 1 O", "bonds_broken": "2 In–O", "bonds_made": "3 Ga–O and 1 Zn–O"}, "saddle": {"its_unstable_mode_moves_most": "H", "hydrogen": [{"nearest_O_Å": 2.298, "its_metals": "In at 1.81 Å (4 O), In at 1.84 Å (4 O)", "Bader_charge_e": -0.44}], "atoms_within_3.5_Å_of_the_moving_H_xyz": "H 0.00 0.00 0.00; In -1.36 -1.17 0.27; In 0.76 1.47 0.80; O 0.36 -2.15 -0.72; O 2.24 0.49 -0.29; Zn 1.37 -0.76 -1.72; O -1.08 1.19 2.00; O -2.44 0.44 -0.69; O -0.45 2.64 -0.57; In -1.25 1.42 -2.23; Zn -2.07 2.09 0.52; O 0.41 0.33 -3.12; O -1.96 -1.68 2.16; Zn 1.41 -3.06 0.62", "imaginary_wavenumber_cm⁻¹": 144}, "end": {"hydrogen_is": "H on metal", "hydrogen": [{"nearest_O_Å": 2.393, "its_metals": "Zn at 1.88 Å (4 O), In at 2.10 Å (6 O), In at 2.14 Å (4 O), In at 2.18 Å (5 O)", "Bader_charge_e": -0.51}]}, "end_over_the_start_eV": {"r²SCAN": 1.99, "HSE06": 1.98, "DD-PBE0": 1.98, "HISS": 2.12, "HSE06, relaxed": 1.98}, "barrier_eV": {"r²SCAN": 2.21, "HSE06": 2.11, "DD-PBE0": 2.09, "HISS": 2.09, "HSE06, relaxed": 2.13}, "barrier's_range_across_methods": {"eV": 0.12, "percent_of_their_mean": 6}, "zero-point_change_eV": 0.04, "rates": {"100 °C": {"prefactor_THz": 0.71, "log10_of_the_rate_per_second": {"r²SCAN": -18.0, "HSE06": -16.7, "DD-PBE0": -16.4, "HISS": -16.3, "HSE06, relaxed": -16.9}, "range_in_decades": 1.6, "H's_rate_over_D's": 1.1}, "250 °C": {"prefactor_THz": 0.94, "log10_of_the_rate_per_second": {"r²SCAN": -9.3, "HSE06": -8.4, "DD-PBE0": -8.2, "HISS": -8.1, "HSE06, relaxed": -8.5}, "range_in_decades": 1.1, "H's_rate_over_D's": 1.1}, "400 °C": {"prefactor_THz": 1.1, "log10_of_the_rate_per_second": {"r²SCAN": -4.5, "HSE06": -3.8, "DD-PBE0": -3.6, "HISS": -3.6, "HSE06, relaxed": -3.9}, "range_in_decades": 0.9, "H's_rate_over_D's": 1.1}}, "notes": ["In HISS there is little or no barrier back, so the end wouldn't last."]}]}], "note_on_the_runs": "A run of rough relaxations has up to four, with the time of all and the steps of the longest.", "run_times": ["rough r²SCAN relaxations of a search, in our DFT code, 9 runs (168 atoms): 288 to 532 s each on 8 vCPUs (AMD EPYC).", "rough r²SCAN bands, with their saddles and descents, in our DFT code, 20 runs (168 atoms): 231 to 1,722 s each on 8 vCPUs (AMD EPYC).", "r²SCAN saddle search and single point, in our DFT code, 3 runs (168 atoms): 246 to 297 s each on 8 vCPUs (AMD EPYC).", "single points in HSE06, DD-PBE0, HISS, with the search for lower states, in our DFT code, 6 runs (168 atoms): 36 to 56 s each on one H200.", "HSE06 saddle search and single point, in our DFT code, 3 runs (168 atoms): 29 to 36 s each on one H200.", "r²SCAN relaxation and single point, in our DFT code, 3 runs (168 atoms): 204 to 311 s each on 8 vCPUs (AMD EPYC).", "HSE06 relaxation and single point, in our DFT code, 3 runs (168 atoms): 21 to 26 s each on one H200.", "the whole cell's rough r²SCAN force constants, by finite differences, in our DFT code, 4 runs (168 atoms): 154 to 189 s each on one H200."]}